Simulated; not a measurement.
{"formula": "Ba4MgGe2N6", "space_group": "Fddd", "property": "dielectric response", "method": {"name": "r²SCAN perturbation theory, at 0 K", "program": "dft", "known_error": "In our tests against measurements, in r²SCAN, electronic permittivities of main-group and closed-shell compounds were typically 4% too high (65 crystals), and static ones from 20 to 40 were 16% off (20, mostly measured at room temperature)."}, "notes": ["The indices and the reflectance, at normal incidence, hold well below the gap and above the vibrations, and the polarisability is by Clausius and Mossotti's relation. A single permittivity is a mean over directions, and the single index and the reflectance follow from the mean electronic permittivity. The principal indices are listed lowest first, and the birefringence is their spread.", "Tensors have x along a and y in the plane of a and b, and a Born tensor is that of the atom at its site's listed position, with a row for each direction of the field. An element's sites are numbered in the structure's order.", "The listed frequencies are harmonic, at Γ and transverse, with each degenerate set given once. Stability away from Γ wasn't calculated.", "The remaining notes are on the crystal's structure and ground state.", "The gap in r²SCAN is typically 20 to 30% too narrow, by our tests."], "structure": {"origin_choice": 2, "cell": {"a": 8.175, "b": 11.362, "c": 20.719}, "sites": [["Ba", "16g", 0.125, 0.125, 0.2936], ["Ba", "16g", 0.125, 0.125, 0.4761], ["Mg", "8a", 0.125, 0.125, 0.125], ["Ge", "16e", 0.4624, 0.125, 0.125], ["N", "16f", 0.125, 0.5011, 0.125], ["N", "32h", 0.0759, 0.3677, 0.4457]], "relaxed_in": "r²SCAN", "starting_structure": "a guess, made by putting other elements into another crystal's structure, and relaxing or resizing it with learned potentials"}, "values": {"static_permittivity": 30.7, "electronic_permittivity": 5.61, "ionic_permittivity": 25.1, "refractive_index": 2.37, "principal_refractive_indices": [2.312, 2.378, 2.418], "birefringence": 0.105, "reflectance_below_the_gap": 0.165, "electronic_polarisability_Å3_per_formula_unit": 34.8, "static_permittivity_tensor": [[48.3, 0, 0], [0, 21.7, 0], [0, 0, 22.0]], "electronic_permittivity_tensor": [[5.84, 0, 0], [0, 5.35, 0], [0, 0, 5.65]], "born_charges_e": [{"site": "Ba1", "mean": 2.85, "tensor": [[2.89, 0.32, 0], [0.36, 2.71, 0], [0, 0, 2.96]]}, {"site": "Ba2", "mean": 2.65, "tensor": [[2.46, 0.2, 0], [0.24, 2.87, 0], [0, 0, 2.61]]}, {"site": "Mg", "mean": 1.71, "tensor": [[2.58, 0, 0], [0, 0.8, 0], [0, 0, 1.76]]}, {"site": "Ge", "mean": 2.49, "tensor": [[3.51, 0, 0], [0, 1.49, 0.2], [0, 0.08, 2.48]]}, {"site": "N1", "mean": -2.9, "tensor": [[-3.48, 0, 0.08], [0, -2.83, 0], [0.08, 0, -2.4]]}, {"site": "N2", "mean": -2.97, "tensor": [[-3.33, 0.03, 0.7], [-0.02, -2.32, 0.11], [0.63, 0.1, -3.27]]}], "infrared_active_frequencies_cm-1": [27, 31, 66, 71, 89, 90, 110, 117, 130, 133, 146, 161, 168, 212, 248, 266, 285, 298, 316, 348, 359, 386, 389, 513, 516, 533, 639, 684, 697], "permittivity_that_each_adds": [9.0, 1.11, 0.32, 0.2, 2.23, 1.47, 0.85, 0.55, 2.64, 3.03, 0.02, 0.02, 0.01, 0.01, 0.07, 0.0, 0.01, 0.0, 0.01, 0.45, 0.1, 1.26, 0.5, 0.36, 0.01, 0.38, 0.0, 0.33, 0.11], "other_optical_frequencies_cm-1": [45, 64, 73, 75, 78, 82, 83, 86, 91, 103, 103, 113, 122, 123, 136, 145, 156, 162, 169, 169, 209, 219, 267, 273, 274, 276, 297, 309, 311, 316, 353, 358, 388, 441, 472, 477, 514, 516, 538, 599, 607, 638, 696, 727, 728, 748], "highest_polar_longitudinal_frequency_cm-1": 754}, "ground_state": {"method": "r²SCAN", "program": "dft", "energy_above_hull_meV_per_atom": 0, "magnetic_order": "none"}, "notes_on_the_results": {"notes": ["Of the 25.1 that the ions add to the mean permittivity, 9.00 comes from the vibration at 27 cm⁻¹ (kinetic energy 79% Ba and 14% N), 3.03 from that at 133 cm⁻¹ (35% N, 33% Ba and 31% Ge) and 2.64 from that at 130 cm⁻¹ (48% Ba, 27% Ge and 20% N). The polar vibrations' mean frequency, weighted by what each adds and taken over inverse squares, is 42 cm⁻¹.", "The lowest optical vibration's kinetic energy is 79% Ba and 14% N, and the highest one's 94% N.", "The structure's symmetry forbids piezoelectricity."]}, "run_times": {"this_property": ["r²SCAN DFPT Γ-point phonons, permittivity and Born charges with their ground state (26 atoms, 32 k-points, further k-points of its own for the field's response): 2.8 min on 16 vCPUs (Intel Xeon).", "r²SCAN DFPT Γ-point phonons with their ground state (26 atoms, 135 k-points): 2.9 min on 16 vCPUs (Intel Xeon).", "Together these used 91 vCPU-minutes."]}}